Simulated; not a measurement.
{"title": "Diffusion of Li through hexagonal VN, as an interstitial", "series": ["Guests in hexagonal VN, between the sites", "Li in conducting nitrides, between the sites"], "method": "Plane-wave PAW DFT in our DFT code, in a neutral periodic cell of the ideal crystal, of fixed size, at 0 K, with no zero-point energy or spin–orbit coupling. The learned potentials PET-MAD-S 1.6 and PET-OMat-S 1.0 proposed starting structures, and give none of the values. r²SCAN relaxed them with quicker settings: a 2×2×2 k-mesh, a smearing of 0.2 eV, coarser grids, larger cores for a host's late metals, and plane waves that fade out around 390 eV. r²SCAN's energies are single points at those structures, on a 6×6×6 mesh (interpolated from a coarser one) with that cutoff at 510 eV and a search for lower electronic and magnetic states, and are extrapolated from a smearing of 0.1 eV to none. PBEsol, RPBE and optB86b-vdW gave single points on the coarse mesh, with spin only where r²SCAN has moments and with those structures stretched to each one's own lattice, and take r²SCAN's correction for the mesh.", "search": "As the barrier was high, each potential led a search of its own. In the one that is kept, the potential found 4 forms and tried 14 paths between them. Over both, r²SCAN made 16 relaxations, screened the saddles that could matter by single points, and made 7 climbing-image elastic bands, from bent starts. No saddle's vibrations were calculated. The search lets the guest push out a host atom that stays near, but adds no other defect to the ideal crystal. This is diffusion through the perfect lattice, while in a real film grain boundaries are often much faster.", "definitions": "The migration barrier is the highest saddle of the lowest path found on which the guest can travel without end, over the defect's lowest form. The highest saddle over the guest's own element is the solution energy plus the barrier. The guest comes from body-centred cubic Li. A relaxation volume is by how much the defect would swell the crystal at a fixed shape (which the bulk modulus also assumes), and directions are on the conventional cell's three axes.", "known_errors": "Interstitials' barriers in compounds haven't been checked against measurements. In tests, a final mesh 1.6 times as dense moved 9 barriers by 0.01 eV on average (0.4% of their size, and 0.03 eV at most), and 21 vacancies' formation energies by 0.03 eV on average (1.4% of their size, and 0.13 eV at most). Cells of twice the size moved 14 barriers by 0.09 eV on average (3.0% of their size, and 0.39 eV at most), and 12 vacancies' formation energies by 0.07 eV on average (2.3% of their size, and 0.29 eV at most). VASP in our DFT code's place moved 7 barriers by 0.01 eV on average (0.3% of their size, and 0.02 eV at most), and 4 vacancies' formation energies by 0.01 eV on average (0.3% of their size, and 0.02 eV at most). The search can miss a lower path or form. Of 53 routes that a test searched again, twice as hard and with other potentials, 4 ended with a saddle or a resting form over 0.1 eV lower, and 2 with one that much higher, by up to 23% of the barrier. ", "doubts": ["Some of these results are doubtful; see the notes after them."], "host": {"name": "hexagonal VN", "structure": "WC type", "space_group": "P-6m2 (187)", "r²SCAN lattice constants, Å": [2.728, 2.728, 2.633], "r²SCAN bulk modulus, GPa": 359, "supercell": "128 sites, at least 10.53 Å from their images", "formation energy, eV per atom": {"r²SCAN": -1.35, "PBEsol": -1.38, "RPBE": -0.97, "optB86b-vdW": -1.37}, "r²SCAN mean Bader charges, e": {"V": 1.49, "N": -1.49}, "r²SCAN chemical potentials, in eV from the pure elements'": {"V-rich": {"V": 0.0, "N": -2.71}, "N-rich": {"V": -2.71, "N": 0.0}}}, "values": {"migration barrier, eV": {"r²SCAN": 3.46, "PBEsol": 3.76, "RPBE": 3.46, "optB86b-vdW": 3.6}, "solution energy, eV": {"r²SCAN": 3.31, "PBEsol": 3.33, "RPBE": 3.34, "optB86b-vdW": 3.27}, "highest saddle over the guest's own element, eV": {"r²SCAN": 6.78, "PBEsol": 7.09, "RPBE": 6.8, "optB86b-vdW": 6.87}, "directions": "That barrier is for travel along [0 0 1] or any equivalent.", "migration barrier in all three dimensions (an upper bound), eV": {"r²SCAN": 4.58, "PBEsol": 4.68, "RPBE": 4.28, "optB86b-vdW": 4.51}, "agreement": "r²SCAN, PBEsol, RPBE and optB86b-vdW put the migration barrier from 3.46 to 3.76 eV, a spread of 9% of r²SCAN's value."}, "rates": {"about": "Each is log₁₀ of a rate in s⁻¹, as ν exp(−E/kT) with that functional's energy. ν is 19 THz, the frequency in a sine-shaped well of the limiting hop's r²SCAN height, length and mass. That leaves out the entropy and the number of equivalent hops, which can add two or more decades, and an error of 0.1 eV is 0.75 decades at 400 °C.", "one interstitial's passages over the highest saddle": {"100 °C": {"r²SCAN": -33.5, "PBEsol": -37.6, "RPBE": -33.4, "optB86b-vdW": -35.4}, "400 °C": {"r²SCAN": -12.6, "PBEsol": -14.9, "RPBE": -12.6, "optB86b-vdW": -13.7}, "800 °C": {"r²SCAN": -3.0, "PBEsol": -4.4, "RPBE": -3.0, "optB86b-vdW": -3.6}}}, "the lowest form, in r²SCAN": {"form": "The guest lies off the sites, 1.57 Å from the nearest.", "guest's nearest atoms' distances, Å": {"N": [1.66, 1.66, 1.66], "V": [2.13, 2.13, 2.13, 2.13, 2.13, 2.13]}, "guest's Bader charge, e": 0.75, "guest's Bader volume, Å³": 1.8, "guest's moment, μB": 0.0, "relaxation volume, Å³": 6.3, "atoms around the guest (x y z from it, Å)": "N 0.00 -1.66 0.00; N 1.44 0.83 0.00; N -1.44 0.83 0.00; V -1.42 -0.82 1.36; V 0.00 1.64 1.36; V 1.42 -0.82 1.36; V -1.42 -0.82 -1.36; V 1.42 -0.82 -1.36; V 0.00 1.64 -1.36; N -1.37 0.79 2.64; N 1.37 0.79 2.64; N -1.37 0.79 -2.64; N 0.00 -1.58 2.64; N 0.00 -1.58 -2.64; N 1.37 0.79 -2.64; N 2.74 -1.58 0.00; N -2.74 -1.58 0.00; N 0.00 3.16 0.00; V -2.74 1.58 -1.32; V -2.74 1.58 1.32; V 2.74 1.58 1.32; V 0.00 -3.17 1.32"}, "the highest saddle, in r²SCAN": {"on a hop in which": "the guest moves 2.63 Å", "guest's nearest atoms' distances, Å": {"V": [1.85, 1.86, 1.86], "N": [2.02, 2.02, 2.04, 2.04, 2.04, 2.04]}, "guest's Bader charge, e": 0.8, "guest's Bader volume, Å³": 2.0, "guest's moment, μB": 0.06, "relaxation volume, Å³": 8.5, "atoms around the guest (x y z from it, Å)": "V 0.02 1.85 0.00; V -1.59 -0.95 0.00; V 1.61 -0.94 0.00; N -1.35 0.78 1.29; N -1.35 0.78 -1.29; N 1.37 0.78 1.29; N 1.37 0.78 -1.29; N 0.01 -1.58 1.29; N 0.01 -1.58 -1.29; V 0.01 1.57 2.63; V 0.01 1.57 -2.63; V -1.36 -0.80 2.63; V -1.36 -0.80 -2.63; V 1.38 -0.80 2.63; V 1.38 -0.80 -2.63; V -2.72 1.57 0.00; V 2.75 1.57 0.00; V 0.01 -3.17 0.00; N 0.01 3.21 1.35; N 0.01 3.21 -1.35; N -2.78 -1.62 1.35; N -2.78 -1.62 -1.35"}, "path": {"about": "Energies here are r²SCAN's with the quicker settings, over form A, which is the lowest with the final ones. These hops can be repeated without end, and each round advances the guest by 2.63 Å along [0 0 1] on average.", "forms": {"A": {"energy, eV": 0.0, "form": "The guest lies off the sites, 1.57 Å from the nearest."}}, "hops": [{"from": "A", "to": "A", "in which": "the guest moves 2.63 Å", "top, eV": 3.61}]}, "notes_on_the_results": {"doubts": ["The final run for the highest saddle fell 0.22 eV into another electronic or magnetic state, and the atoms weren't relaxed again."]}, "run_times": ["r²SCAN relaxation of the perfect supercell, in our DFT code (128 atoms): 50 s on 16 vCPUs (AMD EPYC).", "r²SCAN single points at the full cutoff, on the fine mesh with a search for lower electronic states, and on the coarse mesh, in our DFT code (128 atoms): 379 s on 32 vCPUs (AMD EPYC).", "single points in PBEsol, RPBE, optB86b-vdW, in our DFT code (128 atoms): 97 s on 8 vCPUs (AMD EPYC).", "relaxations of a reference crystal or molecule in each functional, in our DFT code, 8 runs (1 to 2 atoms): 4 to 26 s each on 8 vCPUs (AMD EPYC).", "a search for forms and paths with the learned potential PET-OMat-S 1.0, which only proposes structures (129 atoms): 475 s on 8 vCPUs (AMD EPYC).", "a stretch of the search for the lowest path, which is many r²SCAN relaxations and elastic bands, in our DFT code, 2 runs (129 atoms): 93 to 96 s each on one H100.", "a search for forms and paths with the learned potential PET-MAD-S 1.6, which only proposes structures (129 atoms): 481 s on 8 vCPUs (AMD EPYC).", "r²SCAN single points at the full cutoff, on the fine mesh with a search for lower electronic states, and on the coarse mesh, in our DFT code, 3 runs (129 atoms): 34 to 88 s each on one H100.", "single points in PBEsol, RPBE, optB86b-vdW, in our DFT code (129 atoms): 72 s on one H100."]}